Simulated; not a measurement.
{"formula": "La3GdZr4O14", "space_group": "R-3m", "property": "magnetic ground state among collinear orders", "method": {"name": "r²SCAN", "program": "dft", "known_error": "On compounds whose moments are Gd's in our tests, it told rightly whether a magnet has a net moment or is an antiferromagnet in 74 of 88, and gave a net moment to 14 of the 68 antiferromagnets. Its competing phases and elements may have used any of our builds. Put on one zero, their energies agreed within 0.13 meV per atom in nine of ten, but about one magnetic run in fifty ended in another state."}, "notes": ["The moments are spins alone, and a site's is that within a sphere whose radius is about 0.4 of its atom's shortest bond.", "The gap in r²SCAN is typically 20 to 30% too narrow, by our tests."], "caution": "Some of these results are doubtful; see the notes after them.", "structure": {"cell": {"a": 7.605, "c": 18.629}, "sites": [["La", "9d", 0.5, 0, 0.5], ["Gd", "3a", 0, 0, 0], ["Zr", "3b", 0, 0, 0.5], ["Zr", "9e", 0.5, 0, 0], ["O", "6c", 0, 0, 0.1206], ["O", "18h", 0.1386, 0.8614, 0.4443], ["O", "18h", 0.1397, 0.8603, 0.6935]], "relaxed_in": "r²SCAN", "starting_structure": "a guess, made by putting other elements into another crystal's structure, and relaxing or resizing it with learned potentials"}, "values": {"magnetic_order": "ferromagnetic", "kind_of_order_is_decided_in_this_method": false, "net_moment_μB_per_formula_unit": 7.0, "magnetisation_T": 0.26, "site_moments_μB": {"Gd": 6.85}}, "ground_state": {"method": "r²SCAN", "program": "dft", "energy_above_hull_meV_per_atom": 6}, "notes_on_the_results": {"notes": ["The magnetic order is undecided, since the lowest states are too close to rank with confidence. One of them has opposed spins and no net moment, and the values are for another. The spins lie 7.6 Å or more apart and hardly couple, so they would be paramagnetic at all but the lowest temperatures.", "This is the lowest state found from four collinear starts. With the full k-points, and relaxed only where that promised a gain, the best other state, in which the share of Gd–Gd pairs that are opposed is half at 7.61 Å, lies within 0.1 meV per Gd of it. The gap depends on the order: in r²SCAN and on the same k-points, another state, with opposed spins and no net moment, has a gap that is 0.05 eV wider."]}}